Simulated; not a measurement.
{"material": "amorphous Si₅₂Al₃₇Sc₁₁ oxide", "family": "silicate, aluminate and oxynitride glasses", "design": {"Al": 37, "Mg": 0, "Sr": 0, "La": 0, "Y": 0, "Sc": 11, "Ta": 0, "Ti": 0, "nitrogen": 0}, "nominal_atomic_percent": {"Si": 18.84, "Al": 13.41, "Sc": 3.99, "O": 63.77}, "method": "One small cell of this glass, which a learned potential quenched from the melt. r²SCAN in the DFT code relaxed the atoms without spin, in a cell whose volume the potential had set, and HSE06 was run on the result. A gap lies between a cell's highest filled and lowest empty levels at Γ, so tail and defect states count. The formation energy is from the elements' crystals and O₂ and N₂ molecules, with no correction. The quench is many orders of magnitude faster than any real melt's, and the glass has no hydrogen or pores, so a deposited film may be denser or lighter. This composition may crystallise or unmix when it is really melted.", "check_against_measurements": "None of these values has been checked against measurements.", "atoms_in_the_cell": {"Al": 10, "O": 51, "Sc": 4, "Si": 15}, "shows_crystalline_order": false, "formation_energy_ev_per_atom": -3.074, "r2scan_gap_ev": 3.641, "hse06_gap_ev": 5.059, "relaxation": {"converged": true, "steps": 6, "energy_change_ev": -0.105, "largest_force_left_ev_per_angstrom": 0.051}, "structure_from_the_learned_potential": {"cubic_cell_side_angstrom": 10.292, "positions_angstrom": {"Al": [[9.793, 1.543, 5.866], [1.829, 4.748, 6.125], [9.446, 8.799, 6.6], [7.132, 5.294, 0.111], [1.856, 9.308, 8.596], [7.005, 0.745, 6.756], [1.754, 9.209, 5.423], [6.22, 5.207, 3.189], [4.363, 4.219, 0.53], [7.408, 2.559, 4.188]], "O": [[0.25, 4.2, 1.835], [1.537, 1.292, 1.188], [6.036, 9.119, 9.062], [0.655, 5.288, 4.866], [9.224, 6.522, 3.548], [0.692, 9.955, 9.67], [6.87, 6.681, 9.279], [9.954, 3.98, 9.522], [6.929, 3.999, 9.267], [3.274, 3.367, 1.528], [6.28, 1.567, 8.224], [1.126, 0.73, 5.367], [9.194, 0.463, 1.285], [8.134, 8.552, 0.415], [2.605, 1.807, 3.464], [2.913, 7.829, 1.174], [1.018, 6.163, 0.147], [4.198, 0.9, 1.558], [5.112, 9.919, 3.813], [0.907, 9.142, 7.117], [3.514, 10.071, 8.623], [2.672, 7.699, 8.879], [5.787, 9.759, 6.419], [5.255, 4.008, 7.18], [8.679, 4.984, 7.287], [5.548, 6.611, 6.781], [0.726, 9.111, 1.847], [0.357, 8.056, 5.141], [3.493, 8.858, 5.997], [2.123, 3.133, 5.674], [4.688, 2.861, 9.613], [8.232, 8.983, 3.1], [9.239, 2.35, 4.367], [8.144, 7.762, 5.544], [6.28, 1.913, 3.024], [5.274, 4.894, 4.636], [5.85, 4.917, 1.39], [3.282, 5.637, 6.206], [7.623, 4.185, 3.527], [6.912, 2.055, 5.71], [8.737, 0.164, 6.426], [8.69, 5.637, 0.745], [8.422, 8.219, 8.032], [3.652, 5.627, 10.128], [6.653, 6.883, 3.378], [0.976, 4.901, 7.575], [9.889, 2.613, 7.215], [3.766, 1.059, 5.617], [6.499, 10.189, 1.464], [1.496, 6.871, 3.039], [2.464, 9.148, 3.735]], "Sc": [[9.634, 4.208, 3.508], [7.532, 6.481, 7.166], [4.506, 8.283, 7.745], [4.96, 0.611, 9.63]], "Si": [[2.845, 1.896, 1.899], [2.529, 6.756, 10.242], [0.467, 0.1, 0.89], [9.922, 4.088, 7.889], [0.415, 6.744, 4.196], [4.822, 5.236, 6.136], [7.389, 8.232, 9.333], [8.056, 9.636, 1.616], [7.977, 7.58, 3.904], [5.84, 3.173, 8.449], [5.51, 0.603, 2.574], [10.165, 5.01, 0.479], [1.997, 8.31, 2.452], [2.419, 1.744, 5.037], [4.565, 9.964, 5.352]]}}, "structure_relaxed_by_dft": {"cubic_cell_side_angstrom": 10.292, "positions_angstrom": {"Al": [[9.809, 1.545, 5.852], [1.818, 4.748, 6.101], [9.427, 8.804, 6.59], [7.143, 5.277, 0.109], [1.845, 9.287, 8.624], [7.005, 0.777, 6.738], [1.753, 9.202, 5.433], [6.24, 5.204, 3.192], [4.367, 4.21, 0.545], [7.409, 2.577, 4.179]], "O": [[0.255, 4.167, 1.847], [1.554, 1.287, 1.138], [6.043, 9.118, 9.055], [0.594, 5.312, 4.897], [9.217, 6.562, 3.524], [0.673, 9.882, 9.714], [6.898, 6.693, 9.296], [9.957, 3.938, 9.53], [6.902, 4.048, 9.201], [3.26, 3.38, 1.55], [6.268, 1.575, 8.222], [1.141, 0.711, 5.358], [9.205, 0.477, 1.305], [8.139, 8.583, 0.418], [2.635, 1.736, 3.434], [2.876, 7.824, 1.169], [1.031, 6.113, 0.15], [4.214, 0.908, 1.514], [5.119, 9.992, 3.828], [0.908, 9.144, 7.132], [3.518, 10.05, 8.652], [2.667, 7.676, 8.869], [5.779, 9.789, 6.422], [5.176, 3.985, 7.181], [8.748, 5.015, 7.305], [5.534, 6.585, 6.82], [0.728, 9.132, 1.919], [0.35, 8.075, 5.136], [3.504, 8.896, 6.019], [2.025, 3.142, 5.55], [4.695, 2.844, 9.633], [8.208, 9.011, 3.109], [9.233, 2.323, 4.348], [8.131, 7.774, 5.545], [6.246, 1.979, 3.01], [5.326, 4.871, 4.654], [5.863, 4.896, 1.392], [3.269, 5.644, 6.131], [7.662, 4.201, 3.521], [6.888, 2.085, 5.699], [8.731, 0.171, 6.404], [8.701, 5.607, 0.745], [8.426, 8.221, 8.033], [3.677, 5.622, 10.122], [6.649, 6.892, 3.376], [1.039, 4.84, 7.597], [9.87, 2.618, 7.19], [3.763, 1.11, 5.639], [6.515, 10.226, 1.479], [1.494, 6.859, 3.06], [2.495, 9.113, 3.759]], "Sc": [[9.663, 4.173, 3.526], [7.55, 6.447, 7.187], [4.503, 8.274, 7.744], [4.964, 0.612, 9.625]], "Si": [[2.848, 1.895, 1.875], [2.528, 6.727, 10.237], [0.474, 0.084, 0.919], [9.96, 4.068, 7.902], [0.391, 6.753, 4.198], [4.809, 5.229, 6.134], [7.405, 8.236, 9.336], [8.061, 9.657, 1.624], [7.967, 7.591, 3.902], [5.807, 3.179, 8.441], [5.508, 0.655, 2.568], [10.171, 4.965, 0.487], [1.999, 8.289, 2.472], [2.41, 1.738, 5.003], [4.56, 10.018, 5.363]]}}, "run_times": ["a learned potential's quench at 7 K/ps in LAMMPS, 4 melts to a run, 4 runs (400 to 403 atoms): 4,934 to 4,991 s each on 4 vCPUs (AMD EPYC).", "a learned potential's quench of 6 small cells in LAMMPS (80 atoms): 212 s on 4 vCPUs (AMD EPYC).", "r²SCAN relaxation, 6 runs (80 atoms): 25 to 74 s each on 16 vCPUs (AMD EPYC, Intel Xeon).", "r²SCAN single point, 6 runs (80 atoms): 6 to 15 s each on 16 vCPUs (AMD EPYC, Intel Xeon).", "HSE06 single point, 6 runs (80 atoms): 13 to 32 s each on 16 vCPUs (AMD EPYC, Intel Xeon)."]}